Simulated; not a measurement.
{"material": "Im-3m V(110) on Pnma Ca₂Ge(011)", "family": "metals on semiconductors and insulators", "design": {"substrate": "Ca2Ge", "film": "V", "fit": 1}, "method": "One abrupt interface between two stoichiometric slabs in vacuum, at 0 K, with the film strained to the substrate. Indices are on the axes of each space group's standard setting. Each crystal was relaxed beforehand in r²SCAN+rVV10 in VASP. The learned potential PET-MAD ranked its faces and endings, and with D3 chose the arrangement, and but for magnetic metals and some other magnets set the film's thinning and inner displacements and each slab's far face, which DFT holds as they are. r²SCAN+rVV10 in our DFT code (PAW, 480 eV, dipole correction) relaxed up to 6 Å on each side of the interface, and the same atoms of each slab alone, for up to three pairs of endings. The values are those of the pair with the highest work of separation less the cost of its two cuts, which is the potential's less what the bare slabs gain in DFT. Band edges are those of the unstrained bulk crystals in HSE06, plus any spin–orbit shift from r²SCAN in VASP, lined up by the atoms' potentials in each slab's middle, and followed to the interface along any field there.", "check_against_measurements": {"summary": "The barriers were compared with published measurements on 249 pairs, whatever face was measured and with a pair's two barriers related by its measured gap, and were 0.45 eV off for electrons and 0.53 for holes (root mean square), with the largest misses on wide gaps. Their differences between two substrates under one metal beat predicting none, though for electrons only narrowly without the gaps of over 5 eV, but those between two metals on one substrate didn't: they were 0.44 eV off against 0.38, though 70% of those measured at 0.2 eV or more had the right sign. The works were compared with those of 62 pairs, mostly from liquid drops on ceramics or glass and then raised by 28% (the median by which the solid metals' calculated surface energies exceed their liquids' measured surface tensions), and were 0.76 J/m² too high on average, most of all on nitrides, SiC and diamond, and their differences were worse than predicting none (1.04 against 0.54 J/m²). The dipole is unchecked. Where two metals' barriers were calculated to differ by 0.65 eV or more, the measured difference was typically a third of that, so a ranking of metals is the calculation's, and may not hold in real contacts. The 25 electron barriers that were calculated at 0.6 eV or less, with 1.5 eV or more for holes, were 0.5 eV too low on average. About a fifth of the library was added after this comparison: most of its magnets, ordered alloys and semimetals, every crystal of over 24 atoms, and those with Pr, Nd or a noble gas. Eleven electron barriers with those metals, seven of them Cr's, were then 0.77 eV off, or 0.43 without Cr on BN, which was 2.2 eV too low. Three more were stopped unfinished.", "properties": {"electron barrier": {"bar": "missed, with an error in a change of substrate of 0.63 eV, against a bar of 0.40 and 1.31 for predicting no change", "least_change_taken_as_resolved": "0.65 eV"}, "hole barrier": {"bar": "missed, with an error in a change of substrate of 0.80 eV, against a bar of 0.40 and 1.71 for predicting no change", "least_change_taken_as_resolved": "0.8 eV"}}, "failed": {"a barrier's change between two metals on one substrate": "an error of 0.44 eV, against a bar of 0.40 and 0.38 for predicting no change", "work of separation": "an error in a change of 1.04 J/m², against a bar of 0.45 and 0.54 for predicting no change"}}, "known_limit": "Against measurements of liquid metals on crystals with a gap, this method's works of separation did worse than predicting no change. They are those of ideal, clean faces, and can be many times the measured ones, above all on diamond, SiC and nitrides.", "warnings": ["V is taken to have no magnetic order, and so has no spin here, whether or not r²SCAN would give it a moment.", "Nothing tests how far the two crystals would react in time, or whether this interface could be grown. Other faces, endings or oxygen contents can give very different values."], "caution": "Some of these results are doubtful; see the notes after them.", "substrate": {"formula": "Ca2Ge", "space_group": "Pnma", "lattice_lengths_A": [7.615, 4.823, 8.999], "face": "(011)", "cells_in_the_ending": 1, "outer_planes_before_relaxing": "Ca₂, Ca₂Ge₂ at 1.1 Å, Ca₂Ge₂ at 2.5 Å", "on_the_relaxed_bare_face": "each element's outermost atom lies at a depth of 0.0 Å for Ca and 0.9 Å for Ge", "hse06_gap_eV": 0.69, "r2scan_rvv10_gap_without_spin_orbit_coupling_eV": 0.56, "spin_orbit_coupling_included": true, "bare_ionisation_energy_eV": 2.48, "bare_electron_affinity_eV": 1.79}, "film": {"formula": "V", "space_group": "Im-3m", "lattice_lengths_A": [2.979, 2.979, 2.979], "face": "(110)", "cells_in_the_ending": 1, "outer_planes_before_relaxing": "V, V at 2.1 Å", "note": "The lattice lengths are the unstrained crystal's, and the bare levels the strained film's.", "bare_work_function_eV": 4.89}, "fit": "12 cells of V(110) on 1 of Ca₂Ge(011), with [1-12] along [100], in 77.8 Å² and 144 atoms; the film is strained by +4.4% and −1.1% in the plane and −2.2% along its normal", "values": {"electron_barrier_eV": 0.54, "hole_barrier_eV": 0.16, "work_of_separation_J_per_m2": 2.08, "shortest_distance_across_A": 2.56, "interface_dipole_eV": 2.56}, "standard_errors": {}, "definitions": {"electron_barrier_eV": "The substrate's conduction edge less the Fermi level.", "hole_barrier_eV": "The Fermi level less the substrate's valence edge.", "work_of_separation_J_per_m2": "The energy to part the interface into two relaxed slabs, with the film still strained.", "shortest_distance_across_A": "The shortest distance between an atom of the substrate and one of the film.", "interface_dipole_eV": "How far joining raises the film's levels against the substrate's, from where a common vacuum level puts them."}, "search": ["the learned potential PET-MAD, with D3's dispersion, relaxed 32 placings, and has a work of separation of 2.18 J/m² for this one", "Ca₂Ge ends, before relaxing and in one cell of its face, in Ca₂, Ca₂Ge₂ at 1.1 Å, Ca₂Ge₂ at 2.5 Å"], "other_endings": [], "bonding": "shortest distance across 2.56 Å (V–Ge, the film's atom first); contacts within 1.17 times their covalent radii and 0.7 Å of both atoms' shortest: V–Ge 10.3 per nm² at 2.56–3.14 Å, V–Ca 16.7 per nm² at 2.84–3.74 Å", "structure": {"cell_A": [[7.615, 0.0, 0.0], [0.0, 10.21, 0.0], [0.0, 0.0, 50.4]], "symbols": "Ca Ca Ca Ca Ge Ge Ge Ge Ca Ca Ca Ca Ca Ca Ca Ca Ge Ge Ge Ge Ca Ca Ca Ca Ca Ca Ca Ca Ge Ge Ge Ge Ca Ca Ca Ca Ca Ca Ca Ca Ge Ge Ge Ge Ca Ca Ca Ca Ca Ca Ca Ca Ge Ge Ge Ge Ca Ca Ca Ca Ca Ca Ca Ca Ge Ge Ge Ge Ca Ca Ca Ca V V V V V V V V V V V V V V V V V V V V V V V V V V V V V V V V V V V V V V V V V V V V V V V V V V V V V V V V V V V V V V V V V V V V V V V V", "substrate_atoms": 72, "positions_from_the_learned_potential_A": [[3.22, 3.78, 6.94], [0.57, 8.89, 6.94], [5.12, 6.64, 7.64], [6.3, 1.54, 7.64], [1.7, 1.37, 7.89], [2.11, 6.48, 7.89], [5.5, 4.05, 9.02], [5.92, 9.15, 9.02], [2.98, 9.11, 9.06], [0.83, 4.01, 9.07], [3.78, 2.02, 10.29], [0.03, 7.13, 10.3], [3.63, 5.88, 10.77], [0.18, 0.77, 10.77], [4.98, 8.99, 11.92], [6.44, 3.89, 11.92], [1.88, 3.68, 12.03], [1.93, 8.78, 12.03], [5.74, 6.45, 13.28], [5.68, 1.34, 13.28], [2.63, 1.13, 13.39], [1.17, 6.24, 13.39], [3.95, 4.22, 14.48], [7.47, 9.32, 14.48], [3.67, 8.19, 15.08], [0.14, 3.08, 15.08], [4.98, 1.06, 16.17], [6.44, 6.17, 16.17], [1.88, 5.95, 16.28], [1.93, 0.85, 16.28], [5.74, 8.73, 17.53], [5.68, 3.62, 17.53], [2.63, 3.41, 17.64], [1.17, 8.52, 17.64], [3.95, 6.5, 18.73], [7.47, 1.39, 18.73], [3.67, 0.25, 19.34], [0.14, 5.36, 19.34], [4.98, 3.34, 20.42], [6.44, 8.44, 20.42], [1.88, 8.23, 20.53], [1.93, 3.13, 20.53], [5.74, 0.8, 21.78], [5.68, 5.9, 21.78], [2.63, 5.69, 21.89], [1.17, 0.58, 21.89], [3.95, 8.77, 22.98], [7.47, 3.67, 22.98], [3.67, 2.53, 23.59], [0.14, 7.64, 23.59], [4.98, 5.62, 24.67], [6.44, 0.51, 24.67], [1.88, 0.3, 24.78], [1.93, 5.41, 24.78], [5.74, 3.07, 26.03], [5.68, 8.18, 26.03], [2.75, 7.94, 26.15], [1.06, 2.85, 26.12], [4.0, 0.82, 27.19], [7.42, 5.94, 27.2], [3.65, 4.73, 27.57], [0.18, 9.85, 27.54], [4.12, 7.38, 30.49], [7.2, 2.34, 30.34], [2.0, 2.5, 28.82], [1.77, 7.61, 28.86], [5.92, 5.13, 31.23], [5.45, 0.08, 31.22], [2.34, 0.01, 30.57], [1.4, 5.1, 30.6], [4.08, 2.83, 30.72], [7.28, 7.99, 30.74], [0.6, 1.76, 43.46], [6.95, 0.91, 41.55], [0.61, 1.77, 39.45], [6.95, 0.94, 37.4], [0.59, 1.79, 35.3], [6.93, 0.98, 33.19], [0.6, 4.31, 43.46], [6.95, 3.47, 41.55], [0.61, 4.32, 39.45], [6.96, 3.48, 37.39], [0.62, 4.32, 35.33], [6.98, 3.53, 33.26], [3.14, 3.46, 43.46], [1.88, 2.61, 41.55], [3.15, 3.47, 39.45], [1.88, 2.62, 37.41], [3.15, 3.45, 35.33], [1.84, 2.62, 33.27], [5.68, 2.61, 43.46], [4.41, 1.76, 41.55], [5.69, 2.62, 39.45], [4.42, 1.77, 37.4], [5.69, 2.62, 35.3], [4.39, 1.66, 33.36], [0.6, 6.86, 43.46], [6.95, 6.02, 41.55], [0.61, 6.87, 39.45], [6.96, 6.02, 37.4], [0.63, 6.89, 35.35], [7.07, 6.09, 33.28], [3.14, 6.01, 43.46], [1.88, 5.17, 41.55], [3.15, 6.02, 39.45], [1.89, 5.17, 37.41], [3.17, 6.01, 35.34], [1.96, 5.16, 33.46], [5.68, 5.16, 43.46], [4.41, 4.32, 41.55], [5.69, 5.17, 39.45], [4.43, 4.31, 37.41], [5.71, 5.16, 35.3], [4.45, 4.29, 33.27], [0.6, 9.42, 43.46], [6.95, 8.57, 41.55], [0.61, 9.43, 39.45], [6.95, 8.59, 37.41], [0.58, 9.44, 35.35], [6.88, 8.68, 33.44], [3.14, 8.57, 43.46], [1.88, 7.72, 41.55], [3.15, 8.58, 39.45], [1.88, 7.73, 37.42], [3.13, 8.56, 35.34], [1.89, 7.72, 33.3], [5.68, 7.72, 43.46], [4.41, 6.87, 41.55], [5.69, 7.73, 39.45], [4.42, 6.87, 37.4], [5.68, 7.72, 35.33], [4.47, 6.8, 33.37], [3.14, 0.91, 43.46], [1.88, 0.06, 41.55], [3.15, 0.92, 39.45], [1.87, 0.08, 37.41], [3.14, 0.91, 35.33], [1.79, 0.06, 33.45], [5.68, 0.06, 43.46], [4.41, 9.42, 41.55], [5.69, 0.07, 39.45], [4.42, 9.43, 37.41], [5.66, 0.08, 35.31], [4.28, 9.31, 33.23]], "relaxed_positions_A": [[3.22, 3.78, 6.94], [0.57, 8.89, 6.94], [5.12, 6.64, 7.64], [6.3, 1.54, 7.64], [1.7, 1.37, 7.89], [2.11, 6.48, 7.89], [5.5, 4.05, 9.02], [5.92, 9.15, 9.02], [2.98, 9.11, 9.06], [0.83, 4.01, 9.07], [3.78, 2.02, 10.29], [0.03, 7.13, 10.3], [3.63, 5.88, 10.77], [0.18, 0.77, 10.77], [4.98, 8.99, 11.92], [6.44, 3.89, 11.92], [1.88, 3.68, 12.03], [1.93, 8.78, 12.03], [5.74, 6.45, 13.28], [5.68, 1.34, 13.28], [2.63, 1.13, 13.39], [1.17, 6.24, 13.39], [3.95, 4.22, 14.48], [7.47, 9.32, 14.48], [3.67, 8.19, 15.08], [0.14, 3.08, 15.08], [4.98, 1.06, 16.17], [6.44, 6.17, 16.17], [1.88, 5.95, 16.28], [1.93, 0.85, 16.28], [5.74, 8.73, 17.53], [5.68, 3.62, 17.53], [2.63, 3.41, 17.64], [1.17, 8.52, 17.64], [3.95, 6.5, 18.73], [7.47, 1.39, 18.73], [3.67, 0.25, 19.34], [0.14, 5.36, 19.34], [4.98, 3.34, 20.42], [6.44, 8.44, 20.42], [1.88, 8.23, 20.53], [1.93, 3.13, 20.53], [5.74, 0.8, 21.78], [5.68, 5.9, 21.78], [2.63, 5.69, 21.89], [1.17, 0.58, 21.89], [3.95, 8.77, 22.98], [7.47, 3.67, 22.98], [3.67, 2.53, 23.59], [0.14, 7.64, 23.59], [4.98, 5.62, 24.67], [6.44, 0.51, 24.67], [1.88, 0.3, 24.78], [1.93, 5.41, 24.78], [5.74, 3.07, 26.03], [5.68, 8.18, 26.03], [2.74, 7.95, 26.13], [1.06, 2.85, 26.11], [4.0, 0.83, 27.2], [7.41, 5.94, 27.2], [3.62, 4.75, 27.56], [0.18, 9.84, 27.56], [4.11, 7.41, 30.49], [7.22, 2.32, 30.37], [2.0, 2.5, 28.81], [1.76, 7.61, 28.84], [5.95, 5.14, 31.28], [5.42, 0.08, 31.27], [2.34, 0.03, 30.61], [1.4, 5.12, 30.61], [4.07, 2.88, 30.73], [7.31, 7.99, 30.8], [0.6, 1.75, 43.49], [6.95, 0.9, 41.58], [0.6, 1.76, 39.48], [6.95, 0.93, 37.45], [0.58, 1.77, 35.36], [6.94, 0.96, 33.27], [0.6, 4.3, 43.49], [6.95, 3.45, 41.58], [0.6, 4.31, 39.48], [6.94, 3.45, 37.43], [0.62, 4.29, 35.38], [6.96, 3.46, 33.32], [3.14, 3.45, 43.49], [1.87, 2.6, 41.58], [3.14, 3.46, 39.48], [1.87, 2.62, 37.45], [3.16, 3.46, 35.38], [1.85, 2.63, 33.34], [5.68, 2.6, 43.49], [4.41, 1.75, 41.58], [5.68, 2.61, 39.48], [4.42, 1.77, 37.42], [5.69, 2.61, 35.35], [4.39, 1.71, 33.41], [0.6, 6.85, 43.49], [6.95, 6.01, 41.58], [0.6, 6.86, 39.48], [6.97, 6.0, 37.44], [0.63, 6.86, 35.4], [7.15, 6.08, 33.35], [3.14, 6.0, 43.49], [1.87, 5.15, 41.58], [3.14, 6.01, 39.48], [1.88, 5.14, 37.45], [3.19, 6.01, 35.4], [1.98, 5.14, 33.51], [5.68, 5.15, 43.49], [4.41, 4.3, 41.58], [5.68, 5.16, 39.48], [4.42, 4.29, 37.45], [5.73, 5.14, 35.35], [4.43, 4.31, 33.32], [0.6, 9.4, 43.49], [6.95, 8.56, 41.58], [0.6, 9.41, 39.48], [6.93, 8.58, 37.43], [0.59, 9.43, 35.41], [6.87, 8.65, 33.53], [3.14, 8.55, 43.49], [1.87, 7.71, 41.58], [3.14, 8.56, 39.48], [1.88, 7.71, 37.44], [3.14, 8.56, 35.39], [1.9, 7.69, 33.37], [5.68, 7.7, 43.49], [4.41, 6.86, 41.58], [5.68, 7.71, 39.48], [4.44, 6.85, 37.43], [5.69, 7.7, 35.39], [4.52, 6.81, 33.42], [3.14, 0.9, 43.49], [1.87, 0.05, 41.58], [3.14, 0.91, 39.48], [1.87, 0.08, 37.45], [3.13, 0.93, 35.38], [1.78, 0.08, 33.52], [5.68, 0.05, 43.49], [4.41, 9.41, 41.58], [5.68, 0.06, 39.48], [4.4, 9.42, 37.44], [5.64, 0.08, 35.35], [4.24, 9.3, 33.31]], "largest_force_eV_per_A": 0.039}, "notes_on_the_results": {"warnings": ["The joined cell has rearranged, moving an atom of Ca in Ca₂Ge by 1.9 Å, and another search could end elsewhere."]}, "run_times": ["structure search with the learned potential PET-MAD and D3 (144 atoms): 211 s on 16 vCPUs (AMD EPYC).", "r²SCAN+rVV10 potentials and edges of a bulk crystal in our DFT code (12 atoms): 6 s on 16 vCPUs (AMD EPYC).", "HSE06 band edges of a bulk crystal in our DFT code (12 atoms): 10 s on 16 vCPUs (AMD EPYC).", "r²SCAN+rVV10 relaxation of a slab in our DFT code, 3 runs (72 to 144 atoms): 47 to 1,198 s each on 16 vCPUs (AMD EPYC, Intel Xeon).", "r²SCAN+rVV10 single point of a slab in our DFT code (144 atoms): 555 s on 60 vCPUs (Intel Xeon).", "r²SCAN+rVV10 single point of a slab in our DFT code, 2 runs (72 atoms): 45 to 89 s each on 16 vCPUs (AMD EPYC, Intel Xeon)."]}